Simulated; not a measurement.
{"property": "segregation of a dopant, solute or vacancy to a planar fault", "host": "Mo", "host_structure": "bcc", "fault": "top of the slip by 1/2[1 1 -1] on (1 1 2)", "guest": "Cu on a site of Mo", "series": ["Guests on sites of Mo at the top of the slip by 1/2[1 1 -1] on (1 1 2) in bcc Mo"], "definition": "A segregation energy is that of the cell with the guest at a site, less that with it at the reference, 11.0 Å from the fault's middle. A negative one means that the fault binds the guest. The crystal has slipped by 0.43 of the vector, where its energy is highest, so a negative one lowers the barrier to slip.", "method": "r²SCAN, with plane waves and PAW, in a fixed periodic cell of 102 sites, in which the faults lie 22 Å apart and the guest 8.9 Å from its images. The learned potential PET-MAD, which knows no charge, relaxed 15 starts, with the guest or its neighbours pushed off each site. r²SCAN relaxed every atom, from each ideal site, keeping each start's symmetry, with each atomic plane's centre held sideways. The plane waves faded out smoothly about a cutoff of 450 eV, with Gaussian smearing of 0.2 eV, and energies are taken to zero width. It was relaxed on 4×4×1 k-points, and its energy is on 7×7×2. The DFT code's search for lower electronic states ran on each final structure, on the coarser mesh, and included magnetic ones. PBEsol and RPBE repeated the main sites as single points on r²SCAN's structures, at 360 and 360 eV. The structures were scaled by 0.993 for PBEsol and 1.008 for RPBE, which brings the pure host to that functional's own volume. There is no spin–orbit coupling, and no vibration or temperature. Neighbours are listed out to 3.33 Å, or to 1.22 times the nearest one's distance if that is more.", "known_errors": "These segregation energies haven't been checked against measurements. Wider or longer cells, or denser k-meshes, moved the energies of ten substitutional solutes in nonmagnetic elemental metals by 0.005 eV (5%) on average, and at most by 0.02. Larger cells weren't tried in compounds. A search with three times the starts and no symmetry changed one of 13 cases drawn at random, none of them an interstitial, by over 0.01 eV. That was Ni in TiN, by 0.06, which can leave its site in several directions. A metal's expansion is an estimate, corrected by the finer mesh's stress and a guessed stiffness, and can differ by 0.05 Å from its relaxed structure's.", "segregation_energy_on_the_site_nearest_the_fault's_middle_eV": {"r2SCAN": -0.799, "PBEsol": -0.767, "RPBE": -0.724}, "agreement": "The methods agree on the sign. They span 0.075, or 10% of their mean size.", "sites": [{"height_ang": -0.75, "segregation_energy_eV": {"r2SCAN": -0.799, "PBEsol": -0.767, "RPBE": -0.724}, "r2SCAN": {"without_the_guest": {"neighbours_ang": "2 Mo at 2.701, 3 Mo at 2.724, 2 Mo at 2.729, 1 Mo at 2.857, 3 Mo at 3.147", "bader_charge_e": -0.03}, "neighbours_ang": "1 Mo at 2.624, 2 Mo at 2.659, 2 Mo at 2.675, 1 Mo at 2.736, 1 Mo at 2.761, 1 Mo at 2.876, 1 Mo at 3.010, 2 Mo at 3.050", "move_off_the_site_ang": 0.11, "bader_charge_e": -0.46, "segregation_on_the_coarser_mesh_eV": -0.796}}, {"height_ang": -2.03, "segregation_energy_eV": {"r2SCAN": -0.415, "PBEsol": -0.365, "RPBE": -0.359}, "r2SCAN": {"without_the_guest": {"neighbours_ang": "1 Mo at 2.715, 4 Mo at 2.727, 2 Mo at 2.730, 1 Mo at 2.857, 1 Mo at 3.139, 4 Mo at 3.150", "bader_charge_e": 0.02}, "neighbours_ang": "3 Mo at 2.730, 1 Mo at 2.740, 2 Mo at 2.745, 1 Mo at 2.755, 1 Mo at 2.770, 2 Mo at 3.094, 1 Mo at 3.099, 2 Mo at 3.115", "move_off_the_site_ang": 0.01, "bader_charge_e": -0.39, "segregation_on_the_coarser_mesh_eV": -0.407}}, {"height_ang": -3.32, "segregation_energy_eV": {"r2SCAN": -0.001}, "r2SCAN": {"without_the_guest": {"neighbours_ang": "1 Mo at 2.715, 3 Mo at 2.722, 4 Mo at 2.730, 1 Mo at 3.139, 3 Mo at 3.145, 2 Mo at 3.152", "bader_charge_e": 0.01}, "neighbours_ang": "2 Mo at 2.727, 2 Mo at 2.735, 2 Mo at 2.744, 1 Mo at 2.748, 1 Mo at 2.758, 1 Mo at 3.062, 1 Mo at 3.080, 4 Mo at 3.105", "move_off_the_site_ang": 0.01, "bader_charge_e": -0.36, "segregation_on_the_coarser_mesh_eV": 0.003}}, {"height_ang": -9.74, "segregation_energy_eV": {"r2SCAN": 0.004}, "r2SCAN": {"without_the_guest": {"neighbours_ang": "7 Mo at 2.728, 1 Mo at 2.732, 5 Mo at 3.150, 1 Mo at 3.154", "bader_charge_e": 0.0}, "neighbours_ang": "3 Mo at 2.742, 4 Mo at 2.747, 1 Mo at 2.751, 1 Mo at 3.094, 3 Mo at 3.102, 2 Mo at 3.109", "move_off_the_site_ang": 0.0, "bader_charge_e": -0.36, "segregation_on_the_coarser_mesh_eV": -0.022}}, {"height_ang": -11.03, "role": "the reference", "stands_at_eV": 0.0, "r2SCAN": {"without_the_guest": {"neighbours_ang": "8 Mo at 2.729, 6 Mo at 3.150", "bader_charge_e": 0.0}, "neighbours_ang": "4 Mo at 2.743, 4 Mo at 2.748, 2 Mo at 3.097, 4 Mo at 3.104", "move_off_the_site_ang": 0.0, "bader_charge_e": -0.36}}], "relaxation_volume_at_the_reference_from_the_cell's_pressure_r2SCAN_ang3": -3.0, "clean_fault_r2SCAN": {"energy_mJ_per_m2": 1591, "expansion_along_the_normal_ang": 0.18, "volume_for_each_site_ang3": 15.77}, "perfect_crystal_r2SCAN": {"space_group": "Im-3m (229)", "unstrained_cell_to_which_the_indices_refer": {"a_ang": 3.151, "b_ang": 3.151, "c_ang": 3.151, "alpha": 90.0, "beta": 90.0, "gamma": 90.0}, "bulk_modulus_at_fixed_shape_and_sites_GPa": 272}, "structures_r2SCAN": {"about": "The atoms are those nearest the guest, in Å from it, with z along the fault's normal.", "cell_ang": [[0.0, -8.912, 0.0], [8.186, 4.456, 0.0], [0.646, -2.228, 22.051]], "at_a_height_of_-0.75_ang": ["Cu 0.000 0.000 0.000", "Mo 0.916 0.000 -2.459", "Mo -0.273 2.148 1.542", "Mo -0.286 -2.151 1.540", "Mo -0.895 -2.250 -1.136", "Mo -0.899 2.251 -1.133", "Mo -2.734 -0.006 0.108", "Mo 2.759 0.004 0.100", "Mo 0.642 0.000 2.804", "Mo -1.789 0.000 -2.421", "Mo 1.799 2.188 -1.130", "Mo 1.798 -2.189 -1.132", "Mo -2.094 0.000 2.919", "Mo 2.474 -2.264 1.627", "Mo 2.475 2.266 1.629", "Mo -2.977 2.201 1.600", "Mo -2.976 -2.201 1.604", "Mo 0.003 2.232 -3.718", "Mo 0.002 -2.232 -3.718", "Mo 3.637 -0.001 -2.446", "Mo -3.621 2.227 -1.165", "Mo -3.621 -2.228 -1.168", "Mo 3.367 -0.002 2.859", "Mo 0.018 -4.457 0.126", "Mo -1.164 2.224 4.152", "Mo -1.165 -2.226 4.154", "Mo 1.553 2.223 4.160", "Mo 1.552 -2.223 4.160"], "at_the_reference": ["Cu 0.000 0.000 0.000", "Mo 0.909 0.001 -2.586", "Mo -0.909 -0.001 2.586", "Mo 0.905 2.249 1.289", "Mo -0.905 -2.249 -1.289", "Mo 0.906 -2.250 1.289", "Mo -0.906 2.250 -1.289", "Mo 2.750 0.000 0.001", "Mo -2.750 0.000 -0.001", "Mo 1.792 0.000 2.526", "Mo -1.792 0.000 -2.526", "Mo 1.803 -2.189 -1.262", "Mo -1.803 2.189 1.262", "Mo 1.804 2.188 -1.262", "Mo -1.804 -2.188 1.262", "Mo 3.627 -2.227 1.286", "Mo -3.627 2.227 -1.286", "Mo 3.627 2.227 1.287", "Mo -3.627 -2.227 -1.287", "Mo 0.000 -2.233 -3.854", "Mo 0.000 2.233 3.854", "Mo 0.001 2.232 -3.854", "Mo -0.001 -2.232 3.854", "Mo -3.641 0.000 2.567", "Mo 3.641 0.000 -2.567", "Mo 0.000 -4.456 0.000"]}, "run_times": ["r²SCAN relaxation of the perfect crystal, in the DFT code (1 atoms): 13 s on 8 vCPUs (AMD EPYC).", "r²SCAN single points of the perfect crystal, in the DFT code, in which at least one calculation stopped for want of memory (17 atoms): 650 s on 8 vCPUs (AMD EPYC).", "r²SCAN relaxations and single points along a slip, in the DFT code, 2 runs (17 atoms): 301 to 2,166 s each on 16 vCPUs (AMD EPYC).", "a search of a guest's sites and forms on the learned potential PET-MAD (102 atoms): 28 s on 16 vCPUs (Intel Xeon).", "r²SCAN runs of the wide cell without a guest, in the DFT code, 2 runs (102 atoms): 176 to 820 s each on 16 vCPUs (AMD EPYC, Intel Xeon).", "r²SCAN relaxation and single point of a guest at one site, in the DFT code, 5 runs (102 atoms): 2,134 to 4,573 s each on 16 vCPUs (AMD EPYC 9755, Intel Xeon, Intel Xeon Platinum 8375C).", "PBEsol search for the perfect crystal's volume, in the DFT code (1 atoms): 5 s on 8 vCPUs (AMD EPYC).", "PBEsol single points on r²SCAN's structures, in the DFT code, 3 runs (102 atoms): 757 to 1,264 s each on 16 vCPUs (AMD EPYC 9755, Intel Xeon 6975P-C, Intel Xeon Platinum 8488C).", "RPBE search for the perfect crystal's volume, in the DFT code (1 atoms): 6 s on 8 vCPUs (AMD EPYC).", "RPBE single points on r²SCAN's structures, in the DFT code, 3 runs (102 atoms): 687 to 1,725 s each on 16 vCPUs (AMD EPYC 9755, Intel Xeon 6975P-C, Intel Xeon Platinum 8375C)."]}